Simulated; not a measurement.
{"formula": "Cs2Lu2Sb2S", "space_group": "I4/mmm", "property": "Bader charges", "method": {"name": "r²SCAN+rVV10, with Bader's analysis of the density", "program": "our DFT code", "known_error": "In our tests on over 100 crystals, our DFT code's and VASP's mean charges of an element differed by 0.01 e in the median, and by about 0.3 e at most, in perchlorates, where our DFT code's match a calculation with all the electrons."}, "notes": ["A Bader charge is not an oxidation state: in a salt it's usually smaller, and in an alloy it also counts how the atoms share the space.", "Our own script averages the atoms' charges, and gives any maximum of the density on a bond between two like atoms of a non-metal or metalloid to those atoms.", "Electrons between the atoms, as in an electride, count as an atom's unless the density has a maximum there.", "The values leave out spin–orbit coupling."], "values": {"mean_charges_e": {"Cs": 0.71, "Lu": 1.72, "Sb": -1.69, "S": -1.48}, "mean_basin_volumes_Å3": {"Cs": 42.1, "Lu": 16.3, "Sb": 53.1, "S": 26.3}}, "structure": {"cell": {"a": 5.107, "c": 19.19}, "sites": [["Cs", "4e", 0, 0, 0.1835], ["Lu", "4c", 0, 0.5, 0], ["Sb", "4e", 0, 0, 0.3984], ["S", "2a", 0, 0, 0]], "relaxed_in": "r²SCAN+rVV10", "starting_structure": "a guess, made by putting other elements into another crystal's structure, and relaxing or resizing it with learned potentials"}, "ground_state": {"method": "r²SCAN+rVV10", "program": "our DFT code", "energy_above_hull_meV_per_atom": 9, "magnetic_order": "none"}, "run_times": {"this_property": ["Our DFT code, r²SCAN+rVV10 single point with Bader charges (7 atoms, 392 k-points): 77 s on 4 vCPUs (Intel Xeon)."]}}